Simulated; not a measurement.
{"formula": "Y5NiIn2", "space_group": "Pbam", "property": "magnetic ground state among collinear orders", "method": {"name": "r²SCAN", "program": "dft", "known_error": "On metals of V to Ni other than oxides and halides in our tests, it told rightly whether a magnet has a net moment or is an antiferromagnet in 82 of 96, made strong magnets' net moments 14% too large on average, and gave moments to 13 of 22 that have no magnetic order. Its competing phases and elements may have used any of our builds. Put on one zero, their energies agreed within 0.13 meV per atom in nine of ten, but about one magnetic run in fifty ended in another state."}, "notes": ["The moments are spins alone, and a site's is that within a sphere whose radius is about 0.4 of its atom's shortest bond.", "A label such as Y3 counts that element's sites, in the structure's order.", "The polarisation is averaged over about 0.1 eV.", "Moments that are too large can reverse the polarisation's sign, as they do in iron.", "In our tests r²SCAN made most magnetic metals' net moments too large, a few by over half. A weak moment can be several times too large, and even a large one may not be real."], "caution": "Some of these results are doubtful; see the notes after them.", "values": {"magnetic_order": "ferrimagnetic", "kind_of_order_is_decided_in_this_method": false, "net_moment_μB_per_formula_unit": 0.22, "magnetisation_T": 0.012, "site_moments_μB": {"Y3": 0.06, "Ni": -0.11}, "spin_polarisation_at_fermi_level_percent": 7, "list_of_orders": [{"order": "weak moments", "energy_meV_per_magnetic_atom": 0}, {"order": "no moments", "energy_meV_per_magnetic_atom": 1.9}]}, "structure": {"cell": {"a": 7.191, "b": 12.411, "c": 4.805}, "sites": [["Y", "2a", 0, 0, 0], ["Y", "4g", 0.1177, 0.2937, 0], ["Y", "4h", 0.1811, 0.579, 0.5], ["Ni", "2c", 0, 0.5, 0], ["In", "4h", 0.1048, 0.8373, 0.5]], "relaxed_in": "r²SCAN", "starting_structure": "a guess, made by putting other elements into a known structure and scaling its cell"}, "ground_state": {"method": "r²SCAN", "program": "dft", "energy_above_hull_meV_per_atom": 52}, "notes_on_the_results": {"notes": ["By their coarse meshes of k-points, the list's energies can be several meV off.", "The magnetic order is undecided, since the lowest states are too close to rank with confidence. The values are for one of them. Spins are opposed in all of the Ni–Y3 pairs at 2.90 Å and in none of the Y3–Y3 pairs at 3.26 Å. DFT often gives a metal weak moments that the real one lacks, so this one's may not be real.", "No state is clearly lower than this one, of those found from seven collinear starts. The list's distances and energies, per magnetic atom, are from rougher runs with fewer k-points, on the structure relaxed from parallel spins. With the full k-points, and relaxed only where that promised a gain, the best other state whose large spins aren't parallel, which has no moments, lies 1.7 meV per magnetic atom higher. One rougher run, whose opposed spins are slight within the atomic spheres, ended 0.1 meV per magnetic atom below parallel spins, and isn't counted among the other states. The atoms that count as magnetic here are 2/5 of the Y and all of the Ni."]}}